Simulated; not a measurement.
{"material": "amorphous Ge₃₉S₃₆.₆Se₂₄.₄", "family": "chalcogenide glasses", "design": {"Ge": 39, "As": 0, "Sb": 0, "Si": 0, "Ga": 0, "chalcogens": {"S": 60, "Se": 40}}, "nominal_atomic_percent": {"Ge": 39, "S": 36.6, "Se": 24.4}, "method": "One small cell of this glass, which a learned potential quenched from the melt. r²SCAN-D3 in the DFT code relaxed the atoms without spin, in a cell whose volume the potential had set, and HSE06 was run on the result. A gap lies between a cell's highest filled and lowest empty levels at Γ. The gap without tail states leaves about four orbitals per hundred atoms out of each band. The formation energy is from the elements' crystals, with no correction. The quench is many orders of magnitude faster than any real melt's, and the glass has no hydrogen or pores, so a deposited film may be denser or lighter. This composition may crystallise or unmix when it is really melted. In tests r²SCAN-D3 lowered the potential's resting cells by 20 to 75 meV/atom, so the potential's structures are approximate.", "check_against_measurements": "None of these values has been checked against measurements.", "atoms_in_the_cell": {"Ge": 31, "S": 29, "Se": 20}, "shows_crystalline_order": false, "formation_energy_ev_per_atom": -0.231, "r2scan_gap_ev": 1.194, "r2scan_gap_without_tail_states_ev": 1.958, "hse06_gap_ev": 1.663, "hse06_gap_without_tail_states_ev": 2.515, "relaxation": {"converged": true, "steps": 17, "energy_change_ev": -1.92, "largest_force_left_ev_per_angstrom": 0.021}, "structure_from_the_learned_potential": {"cubic_cell_side_angstrom": 13.024, "positions_angstrom": {"Ge": [[4.969, 2.757, 10.274], [3.38, 1.311, 2.829], [6.249, 7.727, 12.714], [11.965, 8.916, 12.128], [0.534, 5.686, 10.327], [12.325, 8.993, 1.641], [12.124, 12.346, 6.433], [6.777, 2.398, 1.013], [9.516, 0.514, 4.515], [1.948, 4.839, 3.451], [2.833, 6.535, 5.855], [3.365, 2.067, 12.337], [8.704, 8.144, 6.572], [3.987, 6.223, 9.548], [6.657, 7.635, 3.821], [12.135, 4.836, 1.327], [12.717, 11.341, 10.311], [1.569, 9.048, 8.838], [5.871, 12.743, 11.67], [0.103, 0.886, 12.43], [7.176, 7.99, 9.202], [0.576, 9.336, 4.852], [6.099, 12.754, 4.275], [9.822, 1.832, 7.816], [11.39, 3.425, 10.582], [10.185, 6.197, 4.012], [12.013, 4.813, 6.367], [6.765, 0.135, 8.241], [5.399, 5.341, 12.825], [6.04, 10.405, 1.233], [12.31, 12.227, 2.702]], "S": [[7.986, 12.771, 3.088], [9.707, 3.68, 9.1], [10.923, 10.473, 2.613], [1.293, 9.041, 2.644], [7.392, 8.559, 1.549], [8.922, 0.112, 8.919], [0.363, 3.585, 9.543], [7.417, 4.522, 0.438], [7.531, 6.491, 7.551], [6.746, 1.797, 11.497], [10.117, 11.751, 5.722], [0.729, 6.033, 5.036], [1.273, 2.677, 12.953], [2.51, 6.17, 11.267], [3.921, 5.695, 4.081], [11.063, 6.998, 2.067], [7.984, 7.741, 11.256], [7.329, 11.804, 0.051], [1.678, 2.698, 3.84], [5.144, 1.727, 4.347], [8.131, 9.188, 4.718], [11.133, 4.204, 4.288], [1.032, 9.739, 11.266], [5.774, 4.993, 10.365], [0.769, 0.235, 10.371], [8.044, 5.723, 3.88], [4.361, 2.959, 1.22], [5.758, 11.763, 9.692], [0.648, 12.296, 0.906]], "Se": [[3.242, 5.01, 7.665], [4.825, 8.408, 9.158], [3.692, 12.734, 12.595], [12.453, 10.526, 8.046], [11.588, 5.566, 11.819], [10.794, 11.002, 11.614], [0.779, 12.063, 4.685], [8.538, 2.22, 5.843], [4.575, 9.442, 12.673], [4.773, 11.114, 3.103], [12.939, 7.224, 8.689], [1.422, 5.687, 1.341], [12.148, 1.511, 7.275], [6.301, 11.726, 6.403], [2.859, 8.898, 5.977], [10.912, 7.365, 5.991], [5.695, 2.222, 8.002], [10.899, 1.634, 12.076], [8.605, 9.688, 8.361], [11.213, 1.261, 3.017]]}}, "structure_relaxed_by_dft": {"cubic_cell_side_angstrom": 13.024, "positions_angstrom": {"Ge": [[4.907, 2.694, 10.024], [3.249, 1.245, 3.05], [6.056, 7.798, 12.617], [11.663, 8.715, 11.966], [0.471, 5.618, 10.062], [12.257, 8.941, 1.504], [12.194, 12.286, 6.453], [6.58, 2.726, 1.248], [9.594, 0.5, 4.568], [1.935, 4.733, 3.41], [2.874, 6.694, 5.655], [3.359, 2.547, 12.657], [8.609, 7.965, 6.511], [4.143, 6.272, 9.284], [6.545, 7.527, 3.549], [12.063, 4.712, 1.267], [12.675, 11.262, 10.308], [1.712, 8.608, 9.226], [5.831, 0.008, 11.857], [0.145, 0.677, 12.527], [7.337, 7.883, 9.224], [0.599, 9.236, 4.761], [6.09, 12.721, 4.495], [9.996, 1.748, 7.91], [11.608, 3.261, 10.663], [10.095, 6.135, 3.734], [12.029, 5.025, 6.182], [6.898, 0.287, 8.289], [4.931, 5.452, 12.796], [6.061, 10.54, 1.175], [12.269, 12.071, 2.725]], "S": [[7.946, 12.972, 3.239], [10.016, 3.636, 9.123], [10.914, 10.319, 2.731], [1.217, 8.977, 2.539], [7.366, 8.643, 1.388], [9.054, 0.075, 9.006], [0.624, 3.454, 9.628], [6.952, 4.907, 0.62], [7.619, 6.291, 7.62], [6.587, 2.102, 11.754], [10.178, 11.72, 5.753], [0.777, 6.138, 4.917], [1.039, 2.5, 0.25], [2.395, 6.621, 10.808], [3.877, 5.754, 3.894], [10.852, 6.953, 1.772], [7.973, 7.783, 11.317], [7.369, 12.02, 0.137], [1.62, 2.734, 4.16], [4.856, 1.461, 4.786], [7.76, 9.061, 4.831], [11.307, 4.3, 4.001], [0.815, 9.557, 11.262], [5.642, 5.035, 10.346], [0.959, 13.019, 10.532], [7.989, 5.646, 3.798], [4.223, 3.065, 1.774], [5.664, 12.167, 9.785], [0.549, 11.971, 0.913]], "Se": [[3.409, 5.118, 7.391], [4.983, 8.468, 9.076], [3.719, 0.022, 12.831], [12.593, 10.499, 8.011], [11.669, 5.522, 11.663], [10.719, 11.021, 11.558], [0.807, 11.972, 4.67], [8.866, 2.306, 5.901], [4.546, 9.732, 12.612], [4.936, 11.011, 3.215], [12.819, 7.166, 8.461], [1.335, 5.567, 1.306], [12.314, 1.426, 7.338], [6.601, 11.683, 6.564], [2.937, 8.986, 5.851], [10.827, 7.379, 5.669], [6.399, 2.543, 8.042], [10.946, 1.327, 11.89], [8.851, 9.452, 8.326], [11.247, 1.131, 2.961]]}}, "run_times": ["a learned potential's quench at 0.5 K/ps in LAMMPS, 4 melts to a run, 4 runs (401 to 402 atoms): 4,900 to 5,029 s each on 4 vCPUs (Intel Xeon).", "a learned potential's quench of 6 small cells in LAMMPS (79 atoms): 337 s on 4 vCPUs (AMD EPYC).", "r²SCAN-D3 relaxation, 6 runs (79 to 82 atoms): 38 to 226 s each on 16 vCPUs (AMD EPYC, Intel Xeon).", "r²SCAN-D3 single point, 6 runs (79 to 82 atoms): 7 to 21 s each on 16 vCPUs (AMD EPYC).", "HSE06 single point, 6 runs (79 to 82 atoms): 22 to 35 s each on 16 vCPUs (AMD EPYC)."]}